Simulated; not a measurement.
{"series": "Ge in place of Rh at the dislocations of Rh", "what_changes": "the dislocation", "about": "These values are gathered from the members' own records, and the series may have further members that aren't given here. A pair of members is compared in the methods that have both. The methods disagree on it if two put it in opposite orders, each by more than any stated margin, and it's otherwise too close to tell if one is within that margin. Signs are counted likewise. A percentage is null where the mean size is within the margin. Agreement between methods doesn't show that they're right.", "quantities": [{"quantity": "the binding energy at the best place found, in eV (positive for attraction)", "methods_and_checks": ["Plane-wave PAW DFT, on periodic arrays of dislocations 1 to 4 nm apart. PBEsol relaxed the structures, or RPBE those of Fe, Co and Ni, and the other methods are single points. This kind of calculation narrowly missed its check against measurements. r²SCAN gave 9 of 13 bindings within a factor of 1.5 (median error 18%), while H in Al, N in Fe, O in Ta and Ag in Al were 36 to 70% too weak. Differences between like cases had 13 of 16 signs right, but a median error of 53%, where 50% was allowed. That covers only the hosts Al, Fe, Ni, Cu, Ag, Ta and W."], "members": [{"member": "1/2⟨110⟩ edge dislocation"}, {"member": "1/2⟨110⟩ 60° dislocation", "r²SCAN": 0.4}]}]}